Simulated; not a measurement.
{"formula": "V2S", "space_group": "P4/nmm", "property": "phonon-limited electrical resistivity", "method": {"name": "An attempt at harmonic phonons and their coupling to the electrons by linear response in r²SCAN, without spin–orbit coupling, and then at the Boltzmann equation, whose result our own script scales to the converged plasma energy", "program": "dft", "known_error": "In our tests it gave 0.35 to 1.6 times the measured resistivities of 37 compounds, and typically 0.85 times."}, "notes": ["Spin fluctuations are left out, and if they are strong here they would add to the resistivity.", "The second relaxation and the linear response have no dispersion forces."], "caution": "Some of these results are doubtful; see the notes after them.", "values": {"resistivity_300K_microohm_cm": null}, "structure": {"origin_choice": 2, "cell": {"a": 3.075, "c": 9.043}, "sites": [["V", "2c", 0.25, 0.25, 0.0757], ["V", "2c", 0.25, 0.25, 0.7545], ["S", "2c", 0.25, 0.25, 0.3511]], "relaxed_in": "r²SCAN+rVV10", "starting_structure": "a guess, made by putting other elements into a structure that a learned potential had relaxed, and scaling its cell"}, "ground_state": {"method": "r²SCAN+rVV10", "program": "dft", "energy_above_hull_meV_per_atom": 151, "magnetic_order": "antiferromagnetic", "kind_of_order_is_decided_in_this_method": false}, "notes_on_the_results": {"notes": ["No value is given. The ground state has moments, which a run in PBEsol didn't keep, and this calculation is of the crystal without them.", "The run's numbers follow all the same. They may be far off.", "The DFT code relaxed the crystal again in r²SCAN, where its volume is 1.9% larger. Linear response gave its harmonic phonons and their coupling to the electrons, on a mesh that stands for a supercell 12 Å wide. The electrons' smearing of 0.4 eV, with which the phonons were calculated, can hide a weak charge-density wave. For the sums over the Fermi surface, the phonons and their coupling were interpolated onto a much denser mesh.", "By the Boltzmann equation, phonons give a perfect crystal 90.1 μΩ cm at 300 K, as the inverse of its mean conductivity. It is 71.3 in the plane of a and b, and 191 along c.", "Carriers, in r²SCAN: a plasma energy of 2.65 eV, 0.74 states per eV per atom at the Fermi level, and a root mean square speed of 0.23 × 10⁶ m/s. The plasma energy is a root mean square over directions. It is 2.98 in the plane of a and b, and 1.81 along c.", "Scattering: λ = 0.78, and λ_tr = 0.69 with each collision counted by how much it turns the current. Half of λ_tr comes from phonons under 23.3 meV. The lifetime, by Drude's formula, is 7.72 fs.", "In μΩ cm, the resistivity is 1207 λ_tr over the square of the plasma energy in eV, times 0.92 for how fully 300 K excites the phonons, and times 0.83 for the rest: the current favours the states that scatter least, and the bands change within kT of the Fermi level. With only the temperature and the phonons' excitation changed, as in Ziman's formula, it rises by 0.389% per K at 300 K, and falls to 10.3 μΩ cm at 77 K, where that formula errs high. Half of the resistivity at 77 K comes from phonons under 17.6 meV.", "The mean free path, weighted by the current, is 3.02 nm. A square wire 8 nm wide along a, the best of three directions at right angles, would have 98.5 μΩ cm, if its walls scatter every electron diffusely. Wires in other directions may differ: in our two tests on cubic metals, they gave up to 7% more in NiAl, and about twice as much in ReO₃.", "By Drude's formula, the resistivity is scaled from the plasma energy on the Fermi surface's mesh to the converged one. The mean free path isn't scaled, and its change with the mesh isn't given. With an eighth of the points on the mesh for the Fermi surface, the resistivity comes out 2% lower, and changes by up to 2% along single directions, and the wire's differs by 1%. The full mesh's density of states is within 3% of the converged one. The phonons' own mesh wasn't refined. At q = (0, 0, 0.5), q = (0.5, 0, 0.5) and q = (0.5, 0.5, 0.5) in the reciprocal axes of the cell that is given, where a distortion would double the primitive cell, the phonons are merely interpolated, so an instability there could be missed.", "The remaining notes are on the crystal's structure and ground state.", "The magnetic order is undecided, since the lowest states are too close to rank with confidence. DFT often gives a metal weak moments that the real one lacks, so this one's may not be real."]}, "run_times": {"this_property": ["r²SCAN single point (6 atoms, 128 k-points): 4 s on 4 vCPUs (AMD EPYC).", "r²SCAN relaxation (6 atoms, 432 k-points, 6 steps): 11 s on 4 vCPUs (AMD EPYC).", "r²SCAN relaxation (6 atoms, 1,014 k-points, 4 steps): 5 s on 16 vCPUs (AMD EPYC).", "r²SCAN DFPT electron–phonon coupling with its ground state, Boltzmann resistivity and Eliashberg equations (6 atoms, 432 k-points, 16-point q-mesh, 8,192-point fine k- and q-mesh): 24 min on 16 vCPUs (AMD EPYC).", "Together these used 6.5 vCPU-hours."]}}